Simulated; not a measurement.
{"formula": "GdO(OH)", "space_group": "P2_1/m", "property": "effective masses", "method": {"name": "r²SCAN without spin–orbit coupling or phonons, as the bare bands' conductivity masses, averaged over each edge's carriers at 300 K", "program": "The DFT code and BoltzTraP2 26.3.1", "known_error": "We have no test on magnets, whose masses depend strongly on the functional."}, "notes": ["A carrier's mass is the harmonic mean over directions.", "The distance to the next band is the least at one k-point, among the states within 0.1 eV of the edge.", "Spin–orbit coupling on its heavy atoms can change the masses markedly.", "The moments are held in their order, which a real crystal may have lost at 300 K. Another order, even of nearly the same energy, can halve or double a heavy mass.", "Coordinates of k are in the reciprocal axes of the conventional cell.", "The remaining notes are on the crystal's structure and ground state.", "The gap in r²SCAN is typically 20 to 30% too narrow, by our tests.", "r²SCAN can choose the wrong magnetic order, or give one to a crystal that really has none."], "values": {"electron_mass_mₑ": 0.65, "electron_masses_by_direction_mₑ": {"along b": 0.52, "at 11° from a": 0.69, "at 11° from the normal to the ab plane": 0.8}, "electron_density_of_states_mass_mₑ": 0.62, "effective_density_of_conduction_states_at_300_K_per_cm3": 1.2e+19, "conduction_bottom_at": "Γ", "distance_to_the_next_conduction_band_of_its_spin_eV": 0.41, "hole_mass_mₑ": 2.2, "hole_masses_by_direction_mₑ": {"along a": 1.4, "along b": 1.7, "normal to the ab plane": 12}, "hole_density_of_states_mass_mₑ": 2.7, "effective_density_of_valence_states_at_300_K_per_cm3": 1.1e+20, "valence_top_at": "zone-boundary point k = (0, 0, 0.5)", "distance_to_the_next_valence_band_of_its_spin_eV": 0.29}, "structure": {"cell": {"a": 4.342, "b": 3.711, "c": 6.079, "beta": 108.7}, "sites": [["Gd", "2e", 0.1673, 0.25, 0.31], ["O", "2e", 0.7357, 0.25, 0.4528], ["O", "2e", 0.7467, 0.25, 0.9387], ["H", "2e", 0.5198, 0.25, 0.9252]], "relaxed_in": "r²SCAN", "starting_structure": "a guess, made by putting other elements into another crystal's structure, and relaxing or resizing it with learned potentials"}, "ground_state": {"method": "r²SCAN", "program": "dft", "energy_above_hull_meV_per_atom": 0, "magnetic_order": "antiferromagnetic"}, "notes_on_the_results": {"notes": ["The remaining notes are on the crystal's structure and ground state.", "The crystal's relaxation began in space group P2_1 with 8 atoms in the primitive cell, and ended within 0.03 Å of the higher symmetry of space group P2_1/m."]}, "run_times": {"this_property": ["r²SCAN single point with band energies, 5 runs (8 atoms, 400 k-points, spin-polarised): from 10 s (bands at 320 k-points) to 31 s (bands at 292 k-points) on 16 vCPUs, summing to 2.1 min.", "BoltzTraP2, band interpolation and Boltzmann transport (8 atoms, 8 bands, 797 irreducible k-points): 21 s on 4 vCPUs (AMD EPYC).", "Together these used 35 vCPU-minutes."]}}